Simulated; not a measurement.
{"formula": "La3ScS6", "space_group": "P2_1/m", "property": "orbital make-up of the electronic states", "method": {"name": "r²SCAN+rVV10, with Löwdin's projections of the states", "program": "our DFT code", "known_error": "In our tests on 61 crystals, our DFT code and VASP agreed within 0.05 eV on a centre and 1 point on a share nine times in ten, but another choice of orbitals often changes a share by 10 to 60% of itself, and typically moves a centre by 0.1 eV, or by 0.3 for an early metal's d and 0.7 for a metal's p."}, "notes": ["Our DFT code projects the states on free atoms' orbitals, made orthogonal by Löwdin's method, and our own script averages over energy, so counts and shares are approximate.", "A shell's centre is the mean energy of the middle 80% of its filled states, over all its element's atoms, and its marks are the means around their 10% and 90% points. Its count includes its share of the bonds, so a formally empty shell has one too.", "The shares of the highest filled and the lowest empty state are means over any states that are degenerate with them. Those within 0.3 eV can differ, since a flatter band nearby can outweigh that state.", "The rest of the states lies in shells that aren't named, such as most elements' outer s, or in no orbital, as between the atoms. Most metals' empty p shells aren't projected on, so their neighbours' counts and shares take in part of that weight.", "The d shells of La and Sc are wide enough to take in part of the neighbours' states, so their weight in the filled states can be too high.", "The f shell of La is empty in the free atom, so its count is mixed in from other states, and its weight in the filled states depends much on the projection.", "r²SCAN puts the empty f levels of La too low, so their share of the lowest empty states can be too high.", "The remaining notes are on the crystal's structure and ground state.", "The gap in r²SCAN+rVV10 is typically 20 to 30% too narrow, by our tests."], "caution": "The crystal's structure or ground state is in some doubt; see the notes after the results.", "structure": {"cell": {"a": 10.96, "b": 4.061, "c": 11.634, "beta": 107.09}, "sites": [["La", "2e", 0.033, 0.25, 0.167], ["La", "2e", 0.4398, 0.25, 0.2925], ["La", "2e", 0.8076, 0.25, 0.4833], ["Sc", "2e", 0.3506, 0.25, 0.9205], ["S", "2e", 0.026, 0.25, 0.3974], ["S", "2e", 0.1322, 0.25, 0.9625], ["S", "2e", 0.3957, 0.25, 0.5518], ["S", "2e", 0.5782, 0.25, 0.9121], ["S", "2e", 0.6946, 0.25, 0.2208], ["S", "2e", 0.7673, 0.25, 0.7278]], "relaxed_in": "r²SCAN+rVV10", "starting_structure": "a guess, made by putting other elements into another crystal's structure, and relaxing or resizing it with learned potentials"}, "values": {"filled_shells": {"La 5d": {"electrons_per_atom": 1.7, "centre_eV": null, "lower_mark_eV": null, "upper_mark_eV": -1.2}, "La 4f": {"electrons_per_atom": 0.2, "centre_eV": -1.48, "lower_mark_eV": -4.7, "upper_mark_eV": -0.6}, "Sc 3d": {"electrons_per_atom": 1.5, "centre_eV": null, "lower_mark_eV": null, "upper_mark_eV": -1.1}, "S 3p": {"electrons_per_atom": 4.7, "centre_eV": -1.99, "lower_mark_eV": -3.4, "upper_mark_eV": -0.8}}, "shares_within_0.3_eV_of_the_valence_band_top_percent": {"S 3p": 88, "La 4f": 4, "La 5d": 3, "Sc 3d": 1, "the rest": 3}, "shares_within_0.3_eV_of_the_conduction_band_bottom_percent": {"La 5d": 62, "Sc 3d": 17, "S 3p": 9, "La 4f": 6, "the rest": 5}, "shares_of_the_highest_filled_state_percent": {"S 3p": 90, "La 4f": 4, "La 5d": 3, "Sc 3d": 1, "the rest": 2}, "shares_of_the_lowest_empty_state_percent": {"La 5d": 64, "Sc 3d": 15, "S 3p": 10, "La 4f": 5, "the rest": 6}}, "ground_state": {"method": "r²SCAN+rVV10", "program": "our DFT code", "energy_above_hull_meV_per_atom": 57, "magnetic_order": "none"}, "notes_on_the_results": {"notes": ["Part of La 5d lies far down, among the s bands, which pull its lower mark down to −11.5 eV, and can pull its centre too, which comes out at −3.41 eV, so neither is given as a value.", "Part of Sc 3d lies far down, among the s bands, which pull its lower mark down to −8.7 eV, and can pull its centre too, which comes out at −2.63 eV, so neither is given as a value.", "Energies are from the valence-band top, and states are counted down to −12 eV, or −17 for La 5d, Sc 3d and S 3p. A shell may have gaps between its marks, so its centre is a mean and needn't be a level. Weight in a distant band can pull a mark far out, and the centre too.", "The remaining notes are on the crystal's structure and ground state.", "The crystal lies 57 meV per atom above another structure of this formula, one built by analogy with a form of Gd₃ScS₆, in space group Pnnm."]}, "run_times": {"this_property": ["Our DFT code, r²SCAN+rVV10 single point with density of states (20 atoms, 54 k-points, 420-point k-mesh for the density of states): 60 s on 16 vCPUs (AMD EPYC)."]}}